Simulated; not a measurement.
{"formula": "Rh5In2As", "space_group": "Pbam", "property": "orbital make-up of the electronic states", "method": {"name": "r²SCAN, with Löwdin's projections of the states", "program": "our DFT code", "known_error": "In our tests on 61 crystals, our DFT code and VASP agreed within 0.05 eV on a centre and 1 point on a share nine times in ten, but another choice of orbitals often changes a share by 10 to 60% of itself, and typically moves a centre by 0.1 eV, or by 0.3 for an early metal's d and 0.7 for a metal's p."}, "notes": ["Our DFT code projects the states on free atoms' orbitals, made orthogonal by Löwdin's method, and our own script averages over energy, so counts and shares are approximate.", "A shell's centre is the mean energy of the middle 80% of its filled states, over all its element's atoms, and its marks are the means around their 10% and 90% points. Its count includes its share of the bonds, so a formally empty shell has one too.", "Energies are from the Fermi level, and states are counted down to −12 eV, or −17 for In 5s, In 5p, As 4s and As 4p. A shell may have gaps between its marks, so its centre is a mean and needn't be a level. Weight in a distant band can pull a mark far out, and the centre too.", "Densities of states are of both spins, and are converged to about 5%, except beside narrow peaks and in dips. Those at the Fermi level are averaged over about 0.1 eV, so beside a steep edge they take in its tail.", "The rest of the states lies in shells that aren't named, such as most elements' outer s, or in no orbital, as between the atoms. Most metals' empty p shells aren't projected on, so their neighbours' counts and shares take in part of that weight.", "These states are calculated without spin–orbit coupling, which would split In 5p."], "values": {"filled_shells": {"Rh 4d": {"electrons_per_atom": 8.4, "centre_eV": -2.37, "lower_mark_eV": -4.6, "upper_mark_eV": -0.7}, "In 5s": {"electrons_per_atom": 1.0, "centre_eV": -6.72, "lower_mark_eV": -8.3, "upper_mark_eV": -2.9}, "In 5p": {"electrons_per_atom": 2.0, "centre_eV": -3.86, "lower_mark_eV": -7.3, "upper_mark_eV": -1.5}, "As 4s": {"electrons_per_atom": 1.5, "centre_eV": -12.44, "lower_mark_eV": -12.9, "upper_mark_eV": -7.5}, "As 4p": {"electrons_per_atom": 3.3, "centre_eV": -5.08, "lower_mark_eV": -7.0, "upper_mark_eV": -1.9}}, "states_at_the_fermi_level_per_eV_per_atom": 0.74, "mean_states_per_eV_per_atom_in_ranges_from_the_fermi_level": {"−1.5 to 0 eV": 1.22, "−0.3 to 0 eV": 0.58, "0 to 0.3 eV": 0.63, "0 to 1.5 eV": 0.45}, "shares_at_the_fermi_level_percent": {"Rh 4d": 91, "In 5p": 3, "As 4p": 3, "In 5s": 1, "the rest": 3}, "states_at_the_fermi_level_per_eV_per_atom_of_its_element": {"Rh 4d": 1.07, "In 5s": 0.026, "In 5p": 0.077, "As 4s": 0.025, "As 4p": 0.15}}, "structure": {"cell": {"a": 5.537, "b": 10.536, "c": 4.198}, "sites": [["Rh", "2a", 0, 0, 0], ["Rh", "4g", 0.1079, 0.2732, 0], ["Rh", "4h", 0.1628, 0.5991, 0.5], ["In", "4h", 0.1338, 0.8534, 0.5], ["As", "2c", 0, 0.5, 0]], "relaxed_in": "r²SCAN", "starting_structure": "a guess, made by putting other elements into another crystal's structure, and relaxing or resizing it with learned potentials"}, "ground_state": {"method": "r²SCAN", "program": "our DFT code", "energy_above_hull_meV_per_atom": 71, "magnetic_order": "none"}, "notes_on_the_results": {"notes": ["Within 1.5 eV of the Fermi level the density of states, per eV and atom and averaged over about 0.1 eV, is highest (1.92) at −1.25 eV. Within 1.5 eV of the Fermi level it is lowest (0.26) at +0.65 eV."]}, "run_times": {"this_property": ["Our DFT code, r²SCAN single point with density of states (16 atoms, 252 k-points, 1,344-point k-mesh for the density of states): 72 s on 16 vCPUs (Intel Xeon)."]}}